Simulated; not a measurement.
{"series": "On a face-centred cubic metal's (111) face with an adatom, a metal atom takes 2 Cl and then 2 py", "what_changes": "the metal", "about": "These values are gathered from the members' own records, and the series may have further members that aren't given here. A pair of members is compared in the methods that have both. The methods disagree on it if two put it in opposite orders, each by more than any stated margin, and it's otherwise too close to tell if one is within that margin. Signs are counted likewise. A percentage is null where the mean size is within the margin. Agreement between methods doesn't show that they're right.", "quantities": [{"quantity": "the energy of the whole removal from this site, in eV", "methods_and_checks": ["A model of a step in thermal atomic layer etching. Materials and reagents are varied systematically, so this pair needn't be a known or workable etch. Each value is the energy of its equation's right side less the left, so a large positive one is a very unfavourable step. What isn't in square brackets is a gas. Each gas is the one written molecule, though some would condense or form dimers, as those of Al and Ga do strongly. Plane-wave PAW DFT, with no zero-point terms. Learned potentials proposed the structures, r²SCAN+rVV10 converged them, and any other method is a single point on those. RPBE has no dispersion term, so can put a state that dispersion binds, as it does a large adsorbed molecule, far too high. This sort of step hasn't been checked against measurements on surfaces."], "members": [{"member": "Cu", "note": "[surface] + 2 HCl + 2 pyridine → [flat surface] + CuCl₂(py)₂ + H₂.", "r²SCAN+rVV10": -1.85, "rev-vdW-DF2": -1.44, "RPBE": -0.95}, {"member": "Ni", "note": "[surface] + 2 HCl + 2 pyridine → [flat surface] + NiCl₂(py)₂ + H₂. In r²SCAN+rVV10 another spin of NiCl₂(py)₂ lies within 0.3 eV, which the other methods didn't calculate and may prefer. Its own record lists a doubt.", "r²SCAN+rVV10": -2.94, "rev-vdW-DF2": -1.91, "RPBE": -1.54}], "agreement": {"margin": 0.03, "all methods but RPBE": {"on_each_member's_sign": {"agree": 2, "disagree": 0}, "on_each_pair's_order": {"agree": 1, "disagree": 0}}, "all methods": {"on_each_member's_sign": {"agree": 2, "disagree": 0}, "on_each_pair's_order": {"agree": 1, "disagree": 0}}, "rev-vdW-DF2 against r²SCAN+rVV10": {"on_each_member's_sign": {"agree": 2, "disagree": 0}, "on_each_pair's_order": {"agree": 1, "disagree": 0}, "mean_difference": 0.72, "mean_absolute_difference_as_percent_of_the_mean_size": 30.1, "mean_absolute_difference_in_changes_between_members_as_percent_of_their_mean_size": 56.9}, "RPBE against r²SCAN+rVV10": {"on_each_member's_sign": {"agree": 2, "disagree": 0}, "on_each_pair's_order": {"agree": 1, "disagree": 0}, "mean_difference": 1.15, "mean_absolute_difference_as_percent_of_the_mean_size": 48.0, "mean_absolute_difference_in_changes_between_members_as_percent_of_their_mean_size": 45.9}}}, {"quantity": "the energy of the whole removal from the bulk crystal, in eV", "methods_and_checks": ["A model of a step in thermal atomic layer etching. Materials and reagents are varied systematically, so this pair needn't be a known or workable etch. Each value is the energy of its equation's right side less the left, so a large positive one is a very unfavourable step. What isn't in square brackets is a gas. Each gas is the one written molecule, though some would condense or form dimers, as those of Al and Ga do strongly. Plane-wave PAW DFT, with no zero-point terms. Learned potentials proposed the structures, r²SCAN+rVV10 converged them, and any other method is a single point on those. RPBE has no dispersion term, so can put a state that dispersion binds, as it does a large adsorbed molecule, far too high. This sort of step hasn't been checked against measurements on surfaces."], "members": [{"member": "Cu", "note": "[Cu's share of the crystal] + 2 HCl + 2 pyridine → CuCl₂(py)₂ + H₂.", "r²SCAN+rVV10": -0.88, "rev-vdW-DF2": -0.62, "RPBE": -0.23}, {"member": "Ni", "note": "[Ni's share of the crystal] + 2 HCl + 2 pyridine → NiCl₂(py)₂ + H₂. In r²SCAN+rVV10 another spin of NiCl₂(py)₂ lies within 0.3 eV, which the other methods didn't calculate and may prefer. Its own record lists a doubt.", "r²SCAN+rVV10": -1.64, "rev-vdW-DF2": -0.77, "RPBE": -0.54}], "agreement": {"margin": 0.03, "all methods but RPBE": {"on_each_member's_sign": {"agree": 2, "disagree": 0}, "on_each_pair's_order": {"agree": 1, "disagree": 0}}, "all methods": {"on_each_member's_sign": {"agree": 2, "disagree": 0}, "on_each_pair's_order": {"agree": 1, "disagree": 0}}, "rev-vdW-DF2 against r²SCAN+rVV10": {"on_each_member's_sign": {"agree": 2, "disagree": 0}, "on_each_pair's_order": {"agree": 1, "disagree": 0}, "mean_difference": 0.565, "mean_absolute_difference_as_percent_of_the_mean_size": 44.8, "mean_absolute_difference_in_changes_between_members_as_percent_of_their_mean_size": 80.3}, "RPBE against r²SCAN+rVV10": {"on_each_member's_sign": {"agree": 2, "disagree": 0}, "on_each_pair's_order": {"agree": 1, "disagree": 0}, "mean_difference": 0.875, "mean_absolute_difference_as_percent_of_the_mean_size": 69.4, "mean_absolute_difference_in_changes_between_members_as_percent_of_their_mean_size": 59.2}}}]}